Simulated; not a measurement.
{"title": "Y dissolved in Ta₂AlC", "series": ["Guests in Ta₂AlC, on the Al site", "Guests in Ta₂AlC, on the Ta site", "Y in conducting carbides, on a metal's site"], "method": "Plane-wave PAW DFT in our DFT code, in a neutral periodic cell of the ideal crystal, of fixed size, at 0 K, with no zero-point energy or spin–orbit coupling. The learned potential PET-OMat-S 1.0 proposed starting structures, and gives none of the values. r²SCAN relaxed them with quicker settings: a 2×2×2 k-mesh, a smearing of 0.2 eV, coarser grids, larger cores for a host's late metals, and plane waves that fade out around 390 eV. r²SCAN's energies are single points at those structures, on a 6×6×5 mesh (interpolated from a coarser one) with that cutoff at 390 eV and a search for lower electronic and magnetic states, and are extrapolated from a smearing of 0.1 eV to none. PBEsol, RPBE and optB86b-vdW gave single points on the coarse mesh, with spin only where r²SCAN has moments and with those structures stretched to each one's own lattice, and take r²SCAN's correction for the mesh. Tantalum has 13 valence electrons.", "definitions": "A solution energy is that of putting one guest atom in the crystal, and is positive where that costs energy. The guest comes from hexagonal close-packed Y. A removed host atom joins its own pure element (body-centred cubic Ta; face-centred cubic Al; diamond), so energies for different sites aren't for one equilibrium. A relaxation volume is by how much the defect would swell the crystal at a fixed shape (which the bulk modulus also assumes), from the cell's pressure. The strain energy is roughly what that swelling would take off the solution energy, and hasn't been taken off.", "known_errors": "These solution energies haven't been checked against measurements. In tests, a final mesh 1.6 times as dense moved 9 solution energies by 0.03 eV on average (0.9% of their size, and 0.06 eV at most). Cells of twice the size moved 15 solution energies by 0.05 eV on average (1.4% of their size, and 0.19 eV at most). VASP in our DFT code's place moved 9 solution energies by 0.01 eV on average (0.3% of their size, and 0.03 eV at most).", "host": {"name": "Ta₂AlC", "structure": "layered MAX phase", "space_group": "P6_3/mmc (194)", "r²SCAN lattice constants, Å": [3.076, 3.076, 13.93], "r²SCAN bulk modulus, GPa": 205, "supercell": "128 sites, at least 12.3 Å from their images", "formation energy, eV per atom": {"r²SCAN": -0.62, "PBEsol": -0.58, "RPBE": -0.56, "optB86b-vdW": -0.57}}, "sites": {"on the Ta site": {"solution energy, eV": {"against pure Ta": {"r²SCAN": 0.82, "PBEsol": 0.82, "RPBE": 0.79, "optB86b-vdW": 0.68}}, "agreement": "r²SCAN, PBEsol, RPBE and optB86b-vdW put it from 0.68 to 0.82 eV, a spread of 17% of r²SCAN's value.", "in r²SCAN": {"guest's nearest atoms' distances, Å": {"C": [2.35, 2.36, 2.36], "Al": [2.87, 2.87, 2.88]}, "guest's moment, μB": 0.0, "relaxation volume, Å³": 10.0, "those distances in the perfect crystal, Å": {"C": [2.18, 2.18, 2.18]}, "guest's distance from the site, Å": 0.2, "largest move of a host atom, Å": 0.2, "strain energy of the fixed cell, eV": 0.03, "atoms around the guest (x y z from it, Å)": "C 0.00 -1.83 -1.48; C -1.59 0.92 -1.47; C 1.59 0.92 -1.47; Al 1.71 -0.98 2.09; Al -1.71 -0.98 2.09; Al 0.00 1.98 2.09; Ta 3.11 0.01 -0.22; Ta -3.11 0.01 -0.22; Ta 1.56 2.69 -0.21; Ta -1.56 2.69 -0.21; Ta -1.55 -2.70 -0.22; Ta 1.55 -2.70 -0.22; Ta -1.53 -0.87 -2.70; Ta 1.53 -0.87 -2.70; Ta 0.00 1.78 -2.70"}}, "on the Al site": {"solution energy, eV": {"against pure Al": {"r²SCAN": 1.95, "PBEsol": 1.82, "RPBE": 1.87, "optB86b-vdW": 1.8}}, "agreement": "r²SCAN, PBEsol, RPBE and optB86b-vdW put it from 1.80 to 1.95 eV, a spread of 8% of r²SCAN's value.", "in r²SCAN": {"guest's nearest atoms' distances, Å": {"Ta": [2.94, 2.94, 2.95, 2.95, 2.95, 2.95], "Al": [3.08, 3.08, 3.09, 3.09, 3.11, 3.11]}, "guest's moment, μB": 0.0, "relaxation volume, Å³": 12.3, "those distances in the perfect crystal, Å": {"Ta": [2.85, 2.85, 2.85, 2.85, 2.85, 2.85], "Al": [3.08, 3.08, 3.08, 3.08, 3.08, 3.08]}, "guest's distance from the site, Å": 0.02, "largest move of a host atom, Å": 0.11, "strain energy of the fixed cell, eV": 0.05, "atoms around the guest (x y z from it, Å)": "Ta 0.00 -1.81 -2.32; Ta 0.00 -1.81 2.32; Ta -1.57 0.92 2.32; Ta -1.57 0.92 -2.32; Ta 1.58 0.92 2.32; Ta 1.58 0.92 -2.32; Al -1.49 -2.70 0.00; Al 1.49 -2.70 0.00; Al -3.09 0.09 0.00; Al 3.09 0.09 0.00; Al -1.59 2.67 0.00; Al 1.60 2.67 0.00"}}}, "run_times": ["r²SCAN relaxation of the perfect supercell, in our DFT code (128 atoms): 80 s on 16 vCPUs (AMD EPYC).", "r²SCAN single points at the full cutoff, on the fine mesh with a search for lower electronic states, and on the coarse mesh, in our DFT code (128 atoms): 468 s on 32 vCPUs (AMD EPYC).", "single points in PBEsol, RPBE, optB86b-vdW, in our DFT code (128 atoms): 204 s on 8 vCPUs (AMD EPYC).", "relaxations of a reference crystal or molecule in each functional, in our DFT code, 10 runs (1 to 8 atoms): 4 to 43 s each on 8 vCPUs (AMD EPYC, Intel Xeon).", "a search for single sites' forms with the learned potential PET-OMat-S 1.0, which only proposes structures, 2 runs (128 atoms): 62 to 72 s each on 4 vCPUs (AMD EPYC).", "r²SCAN relaxations of one site, in our DFT code, 2 runs (128 atoms): 93 to 136 s each on 8 vCPUs (AMD EPYC 9755).", "r²SCAN single points at the full cutoff, on the fine mesh with a search for lower electronic states, and on the coarse mesh, in our DFT code, 2 runs (128 atoms): 34 to 53 s each on one H100.", "single points in PBEsol, RPBE, optB86b-vdW, in our DFT code, 2 runs (128 atoms): 10 to 11 s each on one H100."]}